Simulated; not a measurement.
{"formula": "Rb2AlTe3O12", "space_group": "R-3m", "property": "magnetic ordering temperature, exchange couplings and magnons", "method": {"name": "r²SCAN linear response, with a classical Monte Carlo", "program": "The DFT code and UppASD 6.0.2"}, "notes": ["These values belong to the calculated collinear order, which may well not be the real one, and another order would have others.", "The spins are turned slightly, with all the electrons free to relax, and the energy is mapped on E = −Σ J e·e over pairs of unit vectors, so a positive J favours parallel spins.", "The Curie–Weiss temperature is much rougher than an ordering temperature, and can have the wrong sign where couplings compete.", "A coupling's neighbours are the number of such pairs that an atom of its first site has, on average.", "An element's sites are numbered as they come in the structure.", "The values leave out spin–orbit coupling.", "The remaining notes are on the crystal's structure and ground state.", "Without a U, r²SCAN can turn an insulating oxide or halide with moments into a metal.", "r²SCAN can give a metal moments that are too large, or that the real one lacks, and can choose the wrong order."], "caution": "Some of these results are doubtful; see the notes after them.", "structure": {"cell": {"a": 7.175, "c": 16.918}, "sites": [["Rb", "6c", 0, 0, 0.3686], ["Al", "3a", 0, 0, 0], ["Te", "9d", 0.5, 0, 0.5], ["O", "18h", 0.1275, 0.8725, 0.9399], ["O", "18h", 0.1315, 0.8685, 0.1944]], "relaxed_in": "r²SCAN", "starting_structure": "a guess, made by putting other elements into another crystal's structure, and relaxing or resizing it with learned potentials"}, "values": {"curie_temperature_K": 64, "mean_field_temperature_K": 105, "curie_weiss_temperature_K": 105, "model_keeps_the_order": true, "magnon_bandwidth_meV": 468, "spin_wave_stiffness_meV_Å2": 522, "exchange_stiffness_pJ_per_m": 0.83, "mean_spins_with_what_they_induce_μB": {"O1": 0.17}, "chief_couplings": [{"pair": "O1–O1", "distance_Å": 2.58, "neighbours": 2, "J_meV": 6.74}, {"pair": "O1–O1", "distance_Å": 2.74, "neighbours": 2, "J_meV": 2.98}, {"pair": "O1–O1", "distance_Å": 3.73, "neighbours": 1, "J_meV": 1.81}, {"pair": "O1–O1", "distance_Å": 3.77, "neighbours": 1, "J_meV": 1.07}, {"pair": "O1–O1", "distance_Å": 4.43, "neighbours": 2, "J_meV": 0.28}, {"pair": "O1–O1", "distance_Å": 5.11, "neighbours": 4, "J_meV": 0.48}, {"pair": "O1–O1", "distance_Å": 7.3, "neighbours": 2, "J_meV": 0.51}]}, "ground_state": {"method": "r²SCAN", "program": "dft", "energy_above_hull_meV_per_atom": 5, "magnetic_order": "ferromagnetic", "kind_of_order_is_decided_in_this_method": false}, "notes_on_the_results": {"notes": ["No d or f shell in it has a moment of over 0.25 μB, so the model takes the atoms with the largest moments for its spins. Such moments needn't act as rigid spins, so its temperatures may be far off.", "An oxide or a halide without a gap is often a false metal, whose couplings can be far from the real crystal's.", "In this calculation it is a metal.", "All of one atom's couplings add up to: O1 +27.1 meV. The model fades them out between 12 and 24 Å, and each sum is of the faded ones, though the chief couplings are given whole.", "In the model this order is stable against every small turn, so no spiral, canting or other order lies lower.", "Moments this small change their size as they turn, which the model leaves out, so the temperatures may be wrong by a factor of two or more.", "The magnons are from linear spin-wave theory without anisotropy. Their stiffness is the geometric mean of three principal values that run from 380 to 970 meV Å². The higher magnons would be broadened by the electrons' spin flips. The model holds these small moments at a fixed size, so its magnons may be far off.", "The response is on a k-mesh of 343 points, with a smearing of 0.1 eV.", "A metal's distant couplings converge slowly. In our test on 142 metals of up to 16 atoms, by the force theorem, a k-mesh 1.5 times as fine, with the couplings faded out by 36 Å, changed the mean-field temperature by a median 1%. It changed those stiffnesses and magnon speeds that we would give as values by a median 3%, and one in ten by over 14%, and it reversed the order's stability against small turns in 9 of the metals.", "The remaining notes are on the crystal's structure and ground state.", "The magnetic order is undecided, since a rougher run with opposed spins, which are slight within the atomic spheres, ended near or below parallel spins and wasn't followed up.", "The ground state's Fermi level lies about 0.2 eV below a gap of about 1.9 eV, with 1 hole between them for every 18 atoms."]}, "run_times": {"this_property": ["r²SCAN single point (18 atoms, 4×4×4 k-mesh, spin-polarised, light settings): 13 s on 4 vCPUs (Intel Xeon).", "r²SCAN single point with exchange couplings (18 atoms, 7×7×7 k-mesh, spin-polarised): 12 min on 8 vCPUs (Intel Xeon).", "UppASD, classical Heisenberg Monte Carlo temperature scan with the model's ground state and spin waves (6 spins and 4,167 couplings per cell, supercells of some thousands of spins): 4.1 min on 2 vCPUs (AMD EPYC).", "Together these used 1.7 vCPU-hours."]}}